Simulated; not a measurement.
{"material": "P4bm Ba₂TiSi₂O₈(110) on R-3m CaCN₂(11-20)", "family": "junctions of semiconductors and insulators", "design": {"substrate": "CaCN2", "film": "Ba2TiSi2O8", "fit": 1}, "method": "One abrupt interface between two stoichiometric slabs in vacuum, at 0 K, with the film strained to the substrate. Indices are on the axes of each space group's standard setting. Each crystal was relaxed beforehand in r²SCAN+rVV10 in VASP. The learned potential PET-MAD ranked its faces and endings, and with D3 chose the arrangement, and but for magnetic metals and some other magnets set the film's thinning and inner displacements and each slab's far face, which DFT holds as they are. r²SCAN+rVV10 in our DFT code (PAW, 480 eV, dipole correction) relaxed up to 6 Å on each side of the interface, and the same atoms of each slab alone, for up to three pairs of endings. The values are those of the pair with the highest work of separation less the cost of its two cuts, which is the potential's less what the bare slabs gain in DFT. Band edges are those of the unstrained bulk crystals in HSE06, plus any spin–orbit shift from r²SCAN in VASP, lined up by the atoms' potentials in each slab's middle, and followed to the interface along any field there.", "check_against_measurements": {"summary": "The valence offsets were compared with published measurements on 103 pairs, whatever face was measured, and the conduction offsets on 40, many of them derived from measured gaps. They were 0.91 and 0.93 eV off (root mean square). Half of the valence offsets were within 0.38 eV, but 19 missed by over 1 eV, and the worst by 3.9 eV. Sorted afterwards, those with a face that is said to be made neutral by a partly filled plane, or with a warning of a field, did no better than predicting no change, and those with a gap of over 6 eV were about 1.2 eV off. The work and the dipole are unchecked. About a fifth of the library was added after this comparison: most of its magnets, ordered alloys and semimetals, every crystal of over 24 atoms, and those with Pr, Nd or a noble gas.", "properties": {"valence offset": {"bar": "missed, with a mean error in a change of 0.92 eV, against a bar of 0.35 and 1.76 for predicting no change", "least_change_taken_as_resolved": "0.95 eV"}, "conduction offset": {"bar": "missed, with a mean error in a change of 0.70 eV, against a bar of 0.35 and 1.42 for predicting no change", "least_change_taken_as_resolved": "0.95 eV"}}}, "known_limit": "Our DFT code often warns that a k-mesh, which is shifted off Γ, lacks the crystal's symmetry. For 107 bulk crystals with that warning, the HSE06 gaps were within 0.1 eV of VASP's. Its effect on the slabs is untested.", "warnings": ["Only those faces of Ba₂TiSi₂O₈ that have small cells were tried, so it may have one of lower energy.", "Nothing tests how far the two crystals would react in time, or whether this interface could be grown. Other faces, endings or oxygen contents can give very different values."], "caution": "Some of these results are doubtful; see the notes after them.", "substrate": {"formula": "CaCN2", "space_group": "R-3m", "lattice_lengths_A": [3.667, 3.667, 14.834], "face": "(11-20)", "cells_in_the_ending": 1, "outer_planes_before_relaxing": "CaCN₂, CaCN₂ at 1.8 Å", "on_the_relaxed_bare_face": "each element's outermost atom lies at a depth of 0.0 Å for C, 0.0 Å for N and 0.1 Å for Ca", "hse06_gap_eV": 4.85, "r2scan_rvv10_gap_without_spin_orbit_coupling_eV": 3.92, "spin_orbit_coupling_included": false, "bare_ionisation_energy_eV": 5.18, "bare_electron_affinity_eV": 0.32}, "film": {"formula": "Ba2TiSi2O8", "space_group": "P4bm", "lattice_lengths_A": [8.534, 8.534, 5.156], "face": "(110)", "cells_in_the_ending": 1, "outer_planes_before_relaxing": "TiO, BaO₂ at 0.8 Å, SiO₃ at 1.6 Å (the cut goes through a plane of Ti₂O₂, and leaves it partly filled, with TiO)", "on_the_relaxed_bare_face": "each element's outermost atom lies at a depth of 0.0 Å for O, 0.8 Å for Ti, 1.3 Å for Ba and 1.7 Å for Si", "note": "The lattice lengths are the unstrained crystal's, and the bare levels the strained film's.", "hse06_gap_eV": 5.86, "r2scan_rvv10_gap_without_spin_orbit_coupling_eV": 4.41, "spin_orbit_coupling_included": true, "bare_ionisation_energy_eV": 8.38, "bare_electron_affinity_eV": 2.52}, "fit": "1 cell of Ba₂TiSi₂O₈(110) on 2 of CaCN₂(11-20), with [001] along [1-10-1], in 62.8 Å² and 158 atoms; the film is strained by +4.6% and −3.5% in the plane and +0.2% along its normal", "values": {"valence_offset_eV": -2.6, "conduction_offset_eV": -1.59, "work_of_separation_J_per_m2": 1.19, "shortest_distance_across_A": 1.96, "interface_dipole_eV": 0.6, "alignment": "staggered (type II), with the lower conduction edge in Ba₂TiSi₂O₈ and the higher valence edge in CaCN₂"}, "standard_errors": {}, "definitions": {"valence_offset_eV": "The film's valence edge less the substrate's.", "conduction_offset_eV": "The film's conduction edge less the substrate's.", "work_of_separation_J_per_m2": "The energy to part the interface into two relaxed slabs, with the film still strained.", "shortest_distance_across_A": "The shortest distance between an atom of the substrate and one of the film.", "interface_dipole_eV": "How far joining raises the film's levels against the substrate's, from where a common vacuum level puts them."}, "search": ["the learned potential PET-MAD, with D3's dispersion, relaxed 32 placings, and has a work of separation of 1.20 J/m² for this one", "CaCN₂ ends, before relaxing and in one cell of its face, in CaCN₂, CaCN₂ at 1.8 Å", "Ba₂TiSi₂O₈ ends, before relaxing and in one cell of its face, in TiO, BaO₂ at 0.8 Å, SiO₃ at 1.6 Å (the cut goes through a plane of Ti₂O₂, and leaves it partly filled, with TiO)"], "other_endings": [], "bonding": "shortest distance across 1.96 Å (Ti–N, the film's atom first); contacts within 1.17 times their covalent radii and 0.7 Å of both atoms' shortest: Ti–N 1.6 per nm² at 1.96 Å, O–Ca 8.0 per nm² at 2.24–2.54 Å, Ti–C 1.6 per nm² at 2.52 Å, Ba–N 3.2 per nm² at 2.87–3.02 Å, Ba–C 1.6 per nm² at 3.08 Å", "structure": {"cell_A": [[5.379, 0.0, 0.0], [0.379, 11.677, 0.0], [0.0, 0.0, 50.4]], "symbols": "Ca C N N Ca C N N Ca C N N Ca C N N Ca C N N Ca C N N Ca C N N Ca C N N Ca C N N Ca C N N Ca C N N Ca C N N Ca C N N Ca C N N Ca C N N Ca C N N Ca C N N Ca C N N Ca C N N Ca C N N Ti O O O Ba Si O O O Ba Ba Si Si O O O O O O O Si Ba O O Ti Ti O O O O Ba Si O O O Ba Ba Si Si O O O O O O O Si Ba O O Ti Ti O O O O Ba Si O O O Ba Ba Si Si O O O O O O O Si Ba O O Ti O", "substrate_atoms": 80, "positions_from_the_learned_potential_A": [[4.14, 2.93, 7.49], [2.71, 0.01, 7.34], [3.74, 0.66, 7.35], [4.55, 5.19, 7.37], [0.01, 0.0, 9.05], [1.45, 2.92, 9.18], [2.56, 3.42, 9.17], [0.33, 2.42, 9.18], [4.13, 2.92, 11.02], [2.69, 0.0, 10.97], [3.82, 0.48, 10.97], [4.44, 5.36, 10.98], [5.38, 0.0, 12.83], [1.44, 2.92, 12.83], [2.57, 3.4, 12.83], [0.31, 2.44, 12.83], [4.13, 2.92, 14.67], [2.69, 0.0, 14.67], [3.82, 0.48, 14.67], [4.44, 5.35, 14.67], [5.38, 0.0, 16.5], [1.44, 2.92, 16.5], [2.57, 3.4, 16.5], [0.31, 2.44, 16.5], [4.13, 2.92, 18.33], [2.69, 0.0, 18.33], [3.82, 0.48, 18.33], [4.44, 5.35, 18.33], [5.66, 11.67, 20.33], [1.4, 2.94, 20.23], [2.53, 3.41, 20.19], [0.27, 2.47, 20.26], [4.04, 2.98, 22.03], [2.91, 11.68, 22.09], [3.53, 0.72, 22.14], [4.49, 5.39, 22.25], [1.01, 10.07, 24.54], [0.62, 1.86, 23.97], [0.93, 2.98, 23.48], [0.33, 0.83, 24.51], [1.64, 8.76, 7.49], [0.21, 5.84, 7.34], [1.24, 6.5, 7.35], [2.05, 11.03, 7.37], [2.89, 5.84, 9.05], [4.32, 8.76, 9.18], [5.44, 9.26, 9.17], [3.21, 8.26, 9.18], [1.63, 8.76, 11.02], [0.19, 5.84, 10.97], [1.32, 6.32, 10.97], [1.94, 11.2, 10.98], [2.88, 5.84, 12.83], [4.32, 8.76, 12.83], [5.45, 9.24, 12.83], [3.19, 8.27, 12.83], [1.63, 8.76, 14.67], [5.57, 5.84, 14.67], [1.32, 6.32, 14.67], [1.94, 11.19, 14.67], [2.88, 5.84, 16.5], [4.32, 8.76, 16.5], [5.45, 9.24, 16.5], [3.19, 8.27, 16.5], [1.63, 8.76, 18.33], [5.57, 5.84, 18.33], [1.32, 6.32, 18.33], [1.94, 11.19, 18.33], [2.93, 5.82, 20.18], [4.27, 8.74, 20.05], [5.37, 9.26, 19.99], [3.17, 8.2, 20.11], [1.5, 8.65, 21.77], [0.27, 5.8, 22.11], [1.42, 6.19, 22.01], [1.91, 10.97, 22.05], [2.98, 6.18, 24.06], [3.84, 8.78, 23.5], [4.94, 8.97, 23.06], [2.7, 8.53, 23.94], [0.61, 4.22, 42.62], [4.49, 3.63, 43.06], [0.73, 5.97, 42.31], [0.29, 8.54, 41.26], [3.16, 1.02, 41.67], [5.44, 6.99, 41.15], [3.93, 6.51, 41.02], [1.2, 3.25, 41.16], [1.79, 10.97, 41.16], [3.16, 4.92, 39.29], [3.01, 8.83, 40.12], [0.44, 2.65, 39.79], [0.91, 11.3, 39.87], [0.96, 6.54, 39.77], [1.12, 1.2, 39.59], [4.24, 2.6, 39.92], [4.68, 11.33, 39.93], [1.45, 10.63, 38.48], [1.01, 3.49, 38.55], [4.33, 7.01, 38.09], [0.54, 6.93, 38.21], [3.06, 0.78, 37.65], [1.32, 8.24, 37.64], [1.26, 5.74, 37.36], [0.77, 9.88, 36.74], [0.58, 4.04, 36.76], [4.43, 9.94, 36.75], [4.25, 4.1, 36.75], [1.47, 11.51, 35.97], [1.14, 2.36, 35.99], [3.16, 6.91, 35.83], [0.38, 1.12, 35.28], [4.17, 1.13, 35.26], [1.32, 9.12, 35.03], [1.21, 4.76, 35.04], [3.27, 10.75, 33.72], [3.05, 3.14, 33.73], [0.61, 8.46, 33.73], [0.52, 5.43, 33.73], [0.98, 1.14, 33.73], [1.21, 6.93, 33.73], [4.39, 8.44, 33.73], [4.31, 5.46, 33.73], [1.21, 4.77, 32.42], [1.32, 9.11, 32.43], [4.17, 1.13, 32.19], [0.38, 1.12, 32.18], [3.16, 6.91, 31.62], [1.13, 2.36, 31.47], [1.48, 11.51, 31.49], [0.58, 4.04, 30.7], [0.77, 9.88, 30.71], [4.24, 4.1, 30.71], [4.44, 9.94, 30.7], [1.28, 5.72, 30.01], [1.3, 8.24, 29.76], [3.02, 0.9, 29.81], [0.55, 6.92, 29.19], [4.34, 6.97, 29.28], [1.07, 3.36, 28.97], [1.46, 10.7, 29.03], [3.12, 4.88, 28.05], [3.31, 8.91, 27.55], [0.35, 2.63, 27.74], [0.97, 11.29, 27.59], [0.98, 6.57, 27.62], [1.12, 1.2, 27.69], [4.15, 2.49, 27.82], [4.77, 11.22, 27.38], [1.98, 10.78, 26.44], [0.84, 3.45, 26.4], [4.01, 6.49, 26.21], [5.56, 6.95, 26.18], [3.11, 1.18, 25.68], [0.33, 8.52, 26.07], [0.89, 5.94, 25.06], [0.18, 4.18, 24.84], [3.86, 3.89, 24.74]], "relaxed_positions_A": [[4.14, 2.93, 7.49], [2.71, 0.01, 7.34], [3.74, 0.66, 7.35], [4.55, 5.19, 7.37], [0.01, 0.0, 9.05], [1.45, 2.92, 9.18], [2.56, 3.42, 9.17], [0.33, 2.42, 9.18], [4.13, 2.92, 11.02], [2.69, 0.0, 10.97], [3.82, 0.48, 10.97], [4.44, 5.36, 10.98], [5.38, 0.0, 12.83], [1.44, 2.92, 12.83], [2.57, 3.4, 12.83], [0.31, 2.44, 12.83], [4.13, 2.92, 14.67], [2.69, 0.0, 14.67], [3.82, 0.48, 14.67], [4.44, 5.35, 14.67], [5.38, 0.0, 16.5], [1.44, 2.92, 16.5], [2.57, 3.4, 16.5], [0.31, 2.44, 16.5], [4.13, 2.92, 18.33], [2.69, 0.0, 18.33], [3.82, 0.48, 18.33], [4.44, 5.35, 18.33], [5.65, 11.68, 20.32], [1.4, 2.94, 20.22], [2.54, 3.41, 20.19], [0.27, 2.47, 20.25], [4.05, 2.97, 22.02], [2.91, 11.68, 22.06], [3.53, 0.71, 22.1], [4.49, 5.39, 22.22], [0.99, 10.08, 24.53], [0.62, 1.86, 23.95], [0.94, 2.98, 23.46], [0.33, 0.83, 24.49], [1.64, 8.76, 7.49], [0.21, 5.84, 7.34], [1.24, 6.5, 7.35], [2.05, 11.03, 7.37], [2.89, 5.84, 9.05], [4.32, 8.76, 9.18], [5.44, 9.26, 9.17], [3.21, 8.26, 9.18], [1.63, 8.76, 11.02], [0.19, 5.84, 10.97], [1.32, 6.32, 10.97], [1.94, 11.2, 10.98], [2.88, 5.84, 12.83], [4.32, 8.76, 12.83], [5.45, 9.24, 12.83], [3.19, 8.27, 12.83], [1.63, 8.76, 14.67], [5.57, 5.84, 14.67], [1.32, 6.32, 14.67], [1.94, 11.19, 14.67], [2.88, 5.84, 16.5], [4.32, 8.76, 16.5], [5.45, 9.24, 16.5], [3.19, 8.27, 16.5], [1.63, 8.76, 18.33], [5.57, 5.84, 18.33], [1.32, 6.32, 18.33], [1.94, 11.19, 18.33], [2.92, 5.81, 20.17], [4.27, 8.73, 20.05], [5.37, 9.26, 19.98], [3.17, 8.19, 20.12], [1.49, 8.65, 21.77], [0.27, 5.8, 22.1], [1.43, 6.19, 22.01], [1.9, 10.97, 22.02], [2.99, 6.18, 24.03], [3.83, 8.78, 23.5], [4.94, 8.97, 23.05], [2.7, 8.54, 23.95], [0.61, 4.22, 42.6], [4.49, 3.63, 43.04], [0.74, 5.97, 42.29], [0.3, 8.54, 41.24], [3.17, 1.02, 41.65], [5.45, 6.99, 41.13], [3.93, 6.51, 41.0], [1.2, 3.25, 41.14], [1.8, 10.97, 41.15], [3.16, 4.92, 39.27], [3.01, 8.83, 40.11], [0.44, 2.65, 39.77], [0.91, 11.3, 39.85], [0.97, 6.54, 39.75], [1.12, 1.2, 39.58], [4.24, 2.6, 39.9], [4.69, 11.33, 39.91], [1.45, 10.63, 38.46], [1.01, 3.49, 38.53], [4.34, 7.01, 38.07], [0.54, 6.93, 38.19], [3.06, 0.78, 37.64], [1.32, 8.24, 37.62], [1.26, 5.74, 37.35], [0.77, 9.88, 36.72], [0.58, 4.04, 36.74], [4.44, 9.94, 36.73], [4.25, 4.1, 36.73], [1.48, 11.51, 35.95], [1.14, 2.36, 35.97], [3.17, 6.91, 35.81], [0.39, 1.12, 35.26], [4.17, 1.13, 35.25], [1.33, 9.12, 35.01], [1.21, 4.76, 35.02], [3.28, 10.75, 33.71], [3.05, 3.14, 33.71], [0.61, 8.46, 33.71], [0.53, 5.43, 33.71], [0.98, 1.14, 33.71], [1.22, 6.93, 33.71], [4.4, 8.44, 33.71], [4.31, 5.46, 33.71], [1.21, 4.77, 32.4], [1.33, 9.11, 32.41], [4.17, 1.13, 32.17], [0.39, 1.12, 32.16], [3.17, 6.91, 31.61], [1.14, 2.36, 31.45], [1.48, 11.51, 31.47], [0.58, 4.04, 30.68], [0.77, 9.88, 30.69], [4.25, 4.1, 30.69], [4.44, 9.94, 30.68], [1.29, 5.72, 30.0], [1.3, 8.24, 29.76], [3.01, 0.89, 29.77], [0.55, 6.92, 29.18], [4.34, 6.96, 29.27], [1.07, 3.36, 28.95], [1.45, 10.7, 29.01], [3.11, 4.88, 28.03], [3.3, 8.91, 27.53], [0.35, 2.63, 27.71], [0.96, 11.29, 27.57], [0.98, 6.58, 27.6], [1.12, 1.2, 27.66], [4.14, 2.49, 27.79], [4.76, 11.22, 27.35], [1.97, 10.77, 26.42], [0.85, 3.46, 26.38], [4.02, 6.48, 26.19], [5.56, 6.95, 26.16], [3.1, 1.18, 25.64], [0.31, 8.52, 26.05], [0.9, 5.95, 25.04], [0.19, 4.19, 24.81], [3.87, 3.9, 24.72]], "largest_force_eV_per_A": 0.041}, "notes_on_the_results": {"warnings": ["The slab of CaCN₂ carries a field, by which its levels are put 0.13 eV higher at the interface than in its middle. The values are less sure for that.", "Alone, the slab of Ba₂TiSi₂O₈ has states deep in its gap, as a face that isn't fully reconstructed does. Its bare levels, the dipole and the work may therefore be far from a real surface's, and so may the line-up where the crystals hardly bond.", "The joined cell has rearranged, moving an atom of Ca in CaCN₂ by 1.8 Å and an atom of O in Ba₂TiSi₂O₈ by 1.2 Å, and another search could end elsewhere.", "Alone, the slab of Ba₂TiSi₂O₈ has rearranged, moving an atom of O by 1.8 Å. Its bare levels are that slab's, and the work is measured against it."]}, "run_times": ["structure search with the learned potential PET-MAD and D3 (158 atoms): 663 s on 16 vCPUs (AMD EPYC).", "r²SCAN+rVV10 potentials and edges of a bulk crystal in our DFT code, 2 runs (4 to 26 atoms): 5 to 10 s each on 16 vCPUs (AMD EPYC).", "HSE06 band edges of a bulk crystal in our DFT code (4 atoms): 8 s on 16 vCPUs (Intel Xeon).", "HSE06 band edges of a bulk crystal in our DFT code (26 atoms): 10 s on 60 vCPUs (AMD EPYC).", "r²SCAN+rVV10 relaxation of a slab in our DFT code, 3 runs (78 to 158 atoms): 65 to 248 s each on 16 vCPUs (AMD EPYC).", "r²SCAN+rVV10 single point of a slab in our DFT code, 3 runs (78 to 158 atoms): 32 to 143 s each on 16 vCPUs (AMD EPYC)."]}